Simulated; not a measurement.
{"material": "Amm2 BaTiO₃(010) on Fd-3m Mg₂GeO₄(110)", "family": "junctions of semiconductors and insulators", "design": {"substrate": "Mg2GeO4", "film": "BaTiO3 Amm2", "fit": 1}, "method": "One abrupt interface between two stoichiometric slabs in vacuum, at 0 K, with the film strained to the substrate. Indices are on the axes of each space group's standard setting. Each crystal was relaxed beforehand in r²SCAN+rVV10 in VASP. The learned potential PET-MAD ranked its faces and endings, and with D3 chose the arrangement, and but for magnetic metals and some other magnets set the film's thinning and inner displacements and each slab's far face, which DFT holds as they are. r²SCAN+rVV10 in our DFT code (PAW, 480 eV, dipole correction) relaxed up to 6 Å on each side of the interface, and the same atoms of each slab alone, for up to three pairs of endings. The values are those of the pair with the highest work of separation less the cost of its two cuts, which is the potential's less what the bare slabs gain in DFT. Band edges are those of the unstrained bulk crystals in HSE06, plus any spin–orbit shift from r²SCAN in VASP, lined up by the atoms' potentials in each slab's middle, and followed to the interface along any field there.", "check_against_measurements": {"summary": "The valence offsets were compared with published measurements on 103 pairs, whatever face was measured, and the conduction offsets on 40, many of them derived from measured gaps. They were 0.91 and 0.93 eV off (root mean square). Half of the valence offsets were within 0.38 eV, but 19 missed by over 1 eV, and the worst by 3.9 eV. Sorted afterwards, those with a face that is said to be made neutral by a partly filled plane, or with a warning of a field, did no better than predicting no change, and those with a gap of over 6 eV were about 1.2 eV off. The work and the dipole are unchecked. About a fifth of the library was added after this comparison: most of its magnets, ordered alloys and semimetals, every crystal of over 24 atoms, and those with Pr, Nd or a noble gas.", "properties": {"valence offset": {"bar": "missed, with a mean error in a change of 0.92 eV, against a bar of 0.35 and 1.76 for predicting no change", "least_change_taken_as_resolved": "0.95 eV"}, "conduction offset": {"bar": "missed, with a mean error in a change of 0.70 eV, against a bar of 0.35 and 1.42 for predicting no change", "least_change_taken_as_resolved": "0.95 eV"}}}, "known_limit": "Our DFT code often warns that a k-mesh, which is shifted off Γ, lacks the crystal's symmetry. For 107 bulk crystals with that warning, the HSE06 gaps were within 0.1 eV of VASP's. Its effect on the slabs is untested.", "warnings": ["Nothing tests how far the two crystals would react in time, or whether this interface could be grown. Other faces, endings or oxygen contents can give very different values."], "caution": "Some of these results are doubtful; see the notes after them.", "substrate": {"formula": "Mg2GeO4", "space_group": "Fd-3m", "lattice_lengths_A": [8.221, 8.221, 8.221], "face": "(110)", "cells_in_the_ending": 1, "outer_planes_before_relaxing": "MgO₂, Mg₂Ge₂O₄ at 1.5 Å, Mg₂O₄ at 2.9 Å (the cut goes through a plane of Mg₂O₄, and leaves it partly filled, with MgO₂)", "on_the_relaxed_bare_face": "each element's outermost atom lies at a depth of 0.0 Å for Mg, 0.0 Å for O and 1.4 Å for Ge", "hse06_gap_eV": 5.25, "r2scan_rvv10_gap_without_spin_orbit_coupling_eV": 4.12, "spin_orbit_coupling_included": true, "bare_ionisation_energy_eV": 8.78, "bare_electron_affinity_eV": 3.53}, "film": {"formula": "BaTiO3", "space_group": "Amm2", "lattice_lengths_A": [3.972, 5.668, 5.683], "face": "(010)", "cells_in_the_ending": 1, "outer_planes_before_relaxing": "O, BaTiO at 1.4 Å, O₂ at 2.8 Å (the cut goes through a plane of O₂, and leaves it partly filled, with O)", "on_the_relaxed_bare_face": "each element's outermost atom lies at a depth of 0.0 Å for O, 1.0 Å for Ba and 1.2 Å for Ti", "note": "The lattice lengths are the unstrained crystal's, and the bare levels the strained film's.", "hse06_gap_eV": 3.52, "r2scan_rvv10_gap_without_spin_orbit_coupling_eV": 2.44, "spin_orbit_coupling_included": true, "bare_ionisation_energy_eV": 6.94, "bare_electron_affinity_eV": 3.42}, "fit": "2 cells of BaTiO₃(010) on 1 of Mg₂GeO₄(110), with [001] along [1-10], in 47.8 Å² and 168 atoms; the film is strained by +3.5% and +2.3% in the plane and −0.9% along its normal", "values": {"valence_offset_eV": 0.44, "conduction_offset_eV": -1.29, "work_of_separation_J_per_m2": 3.05, "shortest_distance_across_A": 1.77, "interface_dipole_eV": -1.4, "alignment": "straddling (type I), with the lower conduction edge in BaTiO₃ and the higher valence edge in BaTiO₃"}, "standard_errors": {}, "definitions": {"valence_offset_eV": "The film's valence edge less the substrate's.", "conduction_offset_eV": "The film's conduction edge less the substrate's.", "work_of_separation_J_per_m2": "The energy to part the interface into two relaxed slabs, with the film still strained.", "shortest_distance_across_A": "The shortest distance between an atom of the substrate and one of the film.", "interface_dipole_eV": "How far joining raises the film's levels against the substrate's, from where a common vacuum level puts them."}, "search": ["the learned potential PET-MAD, with D3's dispersion, relaxed 32 placings of 2 pairs of endings, and has a work of separation of 3.10 J/m² for this one", "Mg₂GeO₄ ends, before relaxing and in one cell of its face, in MgO₂, Mg₂Ge₂O₄ at 1.5 Å, Mg₂O₄ at 2.9 Å (the cut goes through a plane of Mg₂O₄, and leaves it partly filled, with MgO₂)", "BaTiO₃ ends, before relaxing and in one cell of its face, in O, BaTiO at 1.4 Å, O₂ at 2.8 Å (the cut goes through a plane of O₂, and leaves it partly filled, with O)"], "other_endings": [], "bonding": "shortest distance across 1.77 Å (O–Ge, the film's atom first); contacts within 1.17 times their covalent radii and 0.7 Å of both atoms' shortest: O–Ge 2.1 per nm² at 1.77 Å, Ti–O 4.2 per nm² at 1.94–2.04 Å, O–Mg 6.3 per nm² at 1.97–2.27 Å, Ba–O 4.2 per nm² at 2.69–3.02 Å", "structure": {"cell_A": [[5.813, 0.0, 0.0], [0.0, 8.221, 0.0], [0.0, 0.0, 53.76]], "symbols": "O Mg O Mg Mg Ge Ge O O O O O O Mg Mg O O Mg Mg Ge Ge O O O O O O Mg Mg O O Mg Mg Ge Ge O O O O O O Mg Mg O O Mg Mg Ge Ge O O O O O O Mg Mg O O Mg Mg Ge Ge O O O O O O Mg Mg O O Mg Mg Ge Ge O O O O O O Mg Mg O O Mg Mg Ge Ge O O O O O Mg O O Ba Ti O O O Ba Ti O O O Ba Ti O O O Ba Ti O O O Ba Ti O O O Ba Ti O O O Ba Ti O O O Ba Ti O O O Ba Ti O O O Ba Ti O O O Ba Ti O O O Ba Ti O O O Ba Ti O O O Ba Ti O O", "substrate_atoms": 98, "positions_from_the_learned_potential_A": [[2.91, 1.04, 6.98], [2.9, 7.4, 7.01], [2.9, 5.51, 7.07], [1.59, 5.01, 8.39], [4.22, 5.01, 8.38], [0.0, 8.01, 8.86], [2.9, 2.06, 8.37], [4.33, 3.07, 8.47], [4.4, 7.19, 8.39], [1.48, 3.07, 8.47], [1.41, 7.19, 8.39], [2.91, 5.16, 9.94], [5.81, 5.19, 9.79], [5.81, 3.1, 9.76], [2.91, 7.17, 9.9], [2.91, 0.98, 9.9], [5.81, 1.07, 9.97], [4.32, 1.07, 11.37], [1.49, 1.07, 11.37], [2.91, 4.1, 11.35], [5.81, 6.11, 11.33], [1.42, 7.19, 11.31], [1.44, 3.1, 11.36], [4.39, 7.2, 11.31], [4.37, 3.1, 11.36], [0.0, 1.03, 12.8], [2.91, 1.03, 12.8], [2.91, 7.19, 12.8], [5.81, 3.08, 12.8], [5.81, 5.14, 12.81], [2.91, 5.14, 12.81], [1.45, 5.14, 14.26], [4.36, 5.14, 14.26], [0.0, 0.0, 14.26], [2.91, 2.06, 14.26], [4.36, 3.08, 14.26], [4.36, 7.19, 14.26], [1.45, 3.08, 14.26], [1.46, 7.19, 14.26], [2.91, 5.14, 15.71], [5.81, 5.14, 15.71], [5.81, 3.08, 15.71], [2.91, 7.19, 15.71], [2.91, 1.03, 15.71], [5.81, 1.03, 15.71], [4.36, 1.03, 17.16], [1.45, 1.03, 17.16], [2.91, 4.11, 17.16], [0.0, 6.17, 17.16], [1.46, 7.2, 17.16], [1.45, 3.08, 17.16], [4.36, 7.2, 17.16], [4.36, 3.08, 17.16], [5.81, 1.03, 18.61], [2.91, 1.03, 18.61], [2.91, 7.19, 18.62], [0.0, 3.08, 18.62], [0.0, 5.14, 18.62], [2.91, 5.14, 18.62], [1.45, 5.14, 20.07], [4.36, 5.14, 20.07], [0.0, 0.0, 20.07], [2.91, 2.06, 20.07], [4.36, 3.08, 20.07], [4.36, 7.19, 20.07], [1.45, 3.08, 20.07], [1.46, 7.19, 20.07], [2.91, 5.14, 21.52], [0.0, 5.14, 21.52], [0.0, 3.08, 21.52], [2.91, 7.19, 21.52], [2.91, 1.03, 21.53], [0.0, 1.03, 21.53], [4.36, 1.04, 22.97], [1.45, 1.04, 22.98], [2.91, 4.11, 22.98], [0.0, 6.15, 22.98], [1.45, 7.19, 22.95], [1.45, 3.09, 22.98], [4.38, 7.19, 22.98], [4.36, 3.08, 22.99], [5.79, 1.05, 24.43], [2.91, 0.99, 24.42], [2.92, 7.15, 24.37], [5.78, 3.08, 24.52], [5.79, 5.14, 24.44], [2.94, 5.14, 24.42], [1.48, 5.07, 25.84], [4.41, 5.14, 25.97], [0.01, 0.04, 25.87], [2.87, 2.11, 25.8], [4.31, 3.11, 25.94], [4.36, 7.23, 25.98], [1.46, 3.1, 25.81], [1.38, 7.16, 25.72], [2.93, 5.38, 27.37], [2.67, 7.38, 27.09], [2.93, 1.12, 27.3], [0.3, 1.07, 46.78], [4.67, 3.06, 45.75], [1.5, 0.95, 45.54], [1.87, 3.18, 45.6], [0.38, 1.06, 44.12], [3.38, 1.09, 44.33], [1.74, 3.05, 42.8], [4.54, 0.92, 42.87], [4.68, 3.19, 42.87], [3.29, 1.07, 41.45], [0.38, 1.07, 41.42], [4.62, 3.04, 40.03], [1.63, 0.91, 40.04], [1.78, 3.19, 40.04], [0.38, 1.07, 38.65], [3.29, 1.07, 38.62], [1.71, 3.04, 37.23], [4.53, 0.91, 37.23], [4.69, 3.19, 37.23], [3.29, 1.07, 35.84], [0.38, 1.07, 35.81], [4.62, 3.04, 34.42], [1.63, 0.91, 34.42], [1.78, 3.19, 34.42], [0.36, 1.06, 33.03], [3.27, 1.08, 32.98], [1.71, 3.07, 31.64], [4.53, 0.96, 31.63], [4.7, 3.14, 31.62], [3.23, 1.12, 30.2], [0.32, 1.09, 30.17], [4.66, 2.98, 28.62], [1.68, 1.03, 28.92], [1.73, 3.12, 28.87], [0.19, 0.82, 27.44], [0.3, 5.18, 46.78], [4.67, 7.17, 45.75], [1.5, 5.06, 45.54], [1.87, 7.29, 45.6], [0.38, 5.17, 44.12], [3.38, 5.2, 44.33], [1.74, 7.16, 42.8], [4.54, 5.03, 42.87], [4.68, 7.3, 42.87], [3.29, 5.18, 41.45], [0.38, 5.18, 41.42], [4.62, 7.15, 40.03], [1.63, 5.02, 40.04], [1.78, 7.3, 40.04], [0.38, 5.18, 38.65], [3.29, 5.18, 38.62], [1.71, 7.15, 37.23], [4.53, 5.02, 37.23], [4.69, 7.3, 37.23], [3.29, 5.18, 35.84], [0.38, 5.18, 35.81], [4.62, 7.15, 34.42], [1.63, 5.02, 34.42], [1.78, 7.3, 34.42], [0.38, 5.17, 33.05], [3.3, 5.16, 32.97], [1.76, 7.12, 31.63], [4.56, 4.96, 31.58], [4.67, 7.35, 31.61], [3.32, 5.11, 30.21], [0.38, 5.19, 30.24], [4.85, 7.08, 28.97], [1.63, 4.93, 28.74], [1.85, 7.39, 28.89], [0.24, 5.12, 27.5]], "relaxed_positions_A": [[2.91, 1.04, 6.98], [2.9, 7.4, 7.01], [2.9, 5.51, 7.07], [1.59, 5.01, 8.39], [4.22, 5.01, 8.38], [0.0, 8.01, 8.86], [2.9, 2.06, 8.37], [4.33, 3.07, 8.47], [4.4, 7.19, 8.39], [1.48, 3.07, 8.47], [1.41, 7.19, 8.39], [2.91, 5.16, 9.94], [5.81, 5.19, 9.79], [5.81, 3.1, 9.76], [2.91, 7.17, 9.9], [2.91, 0.98, 9.9], [5.81, 1.07, 9.97], [4.32, 1.07, 11.37], [1.49, 1.07, 11.37], [2.91, 4.1, 11.35], [5.81, 6.11, 11.33], [1.42, 7.19, 11.31], [1.44, 3.1, 11.36], [4.39, 7.2, 11.31], [4.37, 3.1, 11.36], [0.0, 1.03, 12.8], [2.91, 1.03, 12.8], [2.91, 7.19, 12.8], [5.81, 3.08, 12.8], [5.81, 5.14, 12.81], [2.91, 5.14, 12.81], [1.45, 5.14, 14.26], [4.36, 5.14, 14.26], [0.0, 0.0, 14.26], [2.91, 2.06, 14.26], [4.36, 3.08, 14.26], [4.36, 7.19, 14.26], [1.45, 3.08, 14.26], [1.46, 7.19, 14.26], [2.91, 5.14, 15.71], [5.81, 5.14, 15.71], [5.81, 3.08, 15.71], [2.91, 7.19, 15.71], [2.91, 1.03, 15.71], [5.81, 1.03, 15.71], [4.36, 1.03, 17.16], [1.45, 1.03, 17.16], [2.91, 4.11, 17.16], [0.0, 6.17, 17.16], [1.46, 7.2, 17.16], [1.45, 3.08, 17.16], [4.36, 7.2, 17.16], [4.36, 3.08, 17.16], [5.81, 1.03, 18.61], [2.91, 1.03, 18.61], [2.91, 7.19, 18.62], [0.0, 3.08, 18.62], [0.0, 5.14, 18.62], [2.91, 5.14, 18.62], [1.45, 5.14, 20.07], [4.36, 5.14, 20.07], [0.0, 0.0, 20.07], [2.91, 2.06, 20.07], [4.36, 3.08, 20.07], [4.36, 7.19, 20.07], [1.45, 3.08, 20.07], [1.46, 7.19, 20.07], [2.91, 5.14, 21.52], [0.0, 5.14, 21.52], [0.0, 3.08, 21.52], [2.91, 7.19, 21.52], [2.91, 1.03, 21.53], [0.0, 1.03, 21.53], [4.36, 1.04, 22.97], [1.45, 1.04, 22.98], [2.91, 4.11, 22.98], [0.0, 6.15, 22.98], [1.45, 7.19, 22.95], [1.45, 3.09, 22.98], [4.37, 7.19, 22.98], [4.36, 3.08, 22.99], [5.79, 1.05, 24.44], [2.91, 0.99, 24.43], [2.92, 7.15, 24.38], [5.78, 3.08, 24.52], [5.79, 5.15, 24.45], [2.94, 5.14, 24.43], [1.47, 5.07, 25.85], [4.4, 5.14, 25.97], [0.0, 0.04, 25.88], [2.87, 2.11, 25.81], [4.31, 3.11, 25.94], [4.36, 7.23, 26.0], [1.46, 3.09, 25.83], [1.38, 7.16, 25.74], [2.93, 5.38, 27.38], [2.67, 7.38, 27.11], [2.92, 1.13, 27.32], [0.31, 1.07, 46.78], [4.69, 3.06, 45.75], [1.52, 0.95, 45.54], [1.89, 3.18, 45.6], [0.4, 1.06, 44.12], [3.4, 1.09, 44.33], [1.76, 3.05, 42.81], [4.56, 0.92, 42.87], [4.7, 3.2, 42.87], [3.31, 1.08, 41.46], [0.4, 1.08, 41.42], [4.64, 3.05, 40.04], [1.65, 0.92, 40.04], [1.8, 3.19, 40.04], [0.4, 1.08, 38.65], [3.31, 1.08, 38.62], [1.73, 3.05, 37.23], [4.55, 0.92, 37.23], [4.71, 3.19, 37.23], [3.31, 1.08, 35.84], [0.4, 1.08, 35.81], [4.64, 3.05, 34.42], [1.65, 0.92, 34.42], [1.8, 3.19, 34.42], [0.38, 1.06, 33.04], [3.28, 1.08, 32.99], [1.73, 3.08, 31.65], [4.55, 0.97, 31.63], [4.71, 3.14, 31.63], [3.24, 1.12, 30.2], [0.32, 1.1, 30.18], [4.66, 2.98, 28.61], [1.68, 1.04, 28.93], [1.73, 3.12, 28.89], [0.19, 0.81, 27.46], [0.31, 5.18, 46.78], [4.69, 7.17, 45.75], [1.52, 5.06, 45.54], [1.89, 7.29, 45.6], [0.4, 5.18, 44.12], [3.4, 5.2, 44.33], [1.76, 7.16, 42.81], [4.56, 5.03, 42.87], [4.7, 7.31, 42.87], [3.31, 5.19, 41.46], [0.4, 5.19, 41.42], [4.64, 7.16, 40.04], [1.65, 5.03, 40.04], [1.8, 7.3, 40.04], [0.4, 5.19, 38.65], [3.31, 5.19, 38.62], [1.73, 7.16, 37.23], [4.55, 5.03, 37.23], [4.71, 7.3, 37.23], [3.31, 5.19, 35.84], [0.4, 5.19, 35.81], [4.64, 7.16, 34.42], [1.65, 5.03, 34.42], [1.8, 7.3, 34.42], [0.39, 5.17, 33.06], [3.31, 5.17, 32.99], [1.77, 7.12, 31.64], [4.58, 4.97, 31.58], [4.68, 7.35, 31.62], [3.33, 5.12, 30.22], [0.39, 5.2, 30.26], [4.85, 7.08, 28.98], [1.63, 4.93, 28.75], [1.87, 7.39, 28.91], [0.24, 5.12, 27.52]], "largest_force_eV_per_A": 0.012}, "notes_on_the_results": {"warnings": ["Mg₂GeO₄'s bare levels, and so the dipole, are those of its partly filled plane, and may be far from a real surface's. So may the line-up, where the crystals hardly bond.", "In the slab of BaTiO₃, the elements' potentials have shifted from the bulk's by amounts that differ by 0.52 eV, and their mean places its edges.", "BaTiO₃'s bare levels, and so the dipole, are those of its partly filled plane, and may be far from a real surface's. So may the line-up, where the crystals hardly bond."]}, "run_times": ["structure search with the learned potential PET-MAD and D3 (168 atoms): 456 s on 16 vCPUs (AMD EPYC).", "r²SCAN+rVV10 potentials and edges of a bulk crystal in our DFT code, 2 runs (5 to 14 atoms): 4 to 17 s each on 16 vCPUs (AMD EPYC, Intel Xeon).", "HSE06 band edges of a bulk crystal in our DFT code, 2 runs (5 to 14 atoms): 12 to 19 s each on 16 vCPUs (AMD EPYC, Intel Xeon).", "r²SCAN+rVV10 relaxation of a slab in our DFT code, 3 runs (70 to 168 atoms): 52 to 851 s each on 16 vCPUs (AMD EPYC, Intel Xeon).", "r²SCAN+rVV10 single point of a slab in our DFT code, 3 runs (70 to 168 atoms): 47 to 380 s each on 16 vCPUs (AMD EPYC, Intel Xeon)."]}